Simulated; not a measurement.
{"material": "F-43m ZnTe(110) on Cmc2₁ K₂Se₃(100)", "family": "junctions of semiconductors and insulators", "design": {"substrate": "K2Se3", "film": "ZnTe", "fit": 1}, "method": "One abrupt interface between two stoichiometric slabs in vacuum, at 0 K, with the film strained to the substrate. Indices are on the axes of each space group's standard setting. Each crystal was relaxed beforehand in r²SCAN+rVV10 in VASP. The learned potential PET-MAD ranked its faces and endings, and with D3 chose the arrangement, and but for magnetic metals and some other magnets set the film's thinning and inner displacements and each slab's far face, which DFT holds as they are. r²SCAN+rVV10 in our DFT code (PAW, 480 eV, dipole correction) relaxed up to 6 Å on each side of the interface, and the same atoms of each slab alone, for up to three pairs of endings. The values are those of the pair with the highest work of separation less the cost of its two cuts, which is the potential's less what the bare slabs gain in DFT. Band edges are those of the unstrained bulk crystals in HSE06, plus any spin–orbit shift from r²SCAN in VASP, lined up by the atoms' potentials in each slab's middle, and followed to the interface along any field there.", "check_against_measurements": {"summary": "The valence offsets were compared with published measurements on 103 pairs, whatever face was measured, and the conduction offsets on 40, many of them derived from measured gaps. They were 0.91 and 0.93 eV off (root mean square). Half of the valence offsets were within 0.38 eV, but 19 missed by over 1 eV, and the worst by 3.9 eV. Sorted afterwards, those with a face that is said to be made neutral by a partly filled plane, or with a warning of a field, did no better than predicting no change, and those with a gap of over 6 eV were about 1.2 eV off. The work and the dipole are unchecked. About a fifth of the library was added after this comparison: most of its magnets, ordered alloys and semimetals, every crystal of over 24 atoms, and those with Pr, Nd or a noble gas.", "properties": {"valence offset": {"bar": "missed, with a mean error in a change of 0.92 eV, against a bar of 0.35 and 1.76 for predicting no change", "least_change_taken_as_resolved": "0.95 eV"}, "conduction offset": {"bar": "missed, with a mean error in a change of 0.70 eV, against a bar of 0.35 and 1.42 for predicting no change", "least_change_taken_as_resolved": "0.95 eV"}}}, "known_limit": "Our DFT code often warns that a k-mesh, which is shifted off Γ, lacks the crystal's symmetry. For 107 bulk crystals with that warning, the HSE06 gaps were within 0.1 eV of VASP's. Its effect on the slabs is untested.", "warnings": ["Nothing tests how far the two crystals would react in time, or whether this interface could be grown. Other faces, endings or oxygen contents can give very different values."], "caution": "Some of these results are doubtful; see the notes after them.", "substrate": {"formula": "K2Se3", "space_group": "Cmc2_1", "lattice_lengths_A": [7.626, 10.361, 7.578], "face": "(100)", "cells_in_the_ending": 1, "outer_planes_before_relaxing": "Se₂, K₄Se₂ at 1.9 Å (the cut goes through a plane of Se₄, and leaves it partly filled, with Se₂)", "on_the_relaxed_bare_face": "each element's outermost atom lies at a depth of 0.0 Å for Se and 1.6 Å for K", "hse06_gap_eV": 1.48, "r2scan_rvv10_gap_without_spin_orbit_coupling_eV": 0.92, "spin_orbit_coupling_included": true, "bare_ionisation_energy_eV": 5.68, "bare_electron_affinity_eV": 4.19}, "film": {"formula": "ZnTe", "space_group": "F-43m", "lattice_lengths_A": [6.085, 6.085, 6.085], "face": "(110)", "cells_in_the_ending": 1, "outer_planes_before_relaxing": "ZnTe, ZnTe at 2.2 Å", "on_the_relaxed_bare_face": "each element's outermost atom lies at a depth of 0.0 Å for Te and 0.7 Å for Zn", "note": "The lattice lengths are the unstrained crystal's, and the bare levels the strained film's.", "hse06_gap_eV": 2.03, "r2scan_rvv10_gap_without_spin_orbit_coupling_eV": 1.83, "spin_orbit_coupling_included": true, "bare_ionisation_energy_eV": 5.36, "bare_electron_affinity_eV": 3.33}, "fit": "3 cells of ZnTe(110) on 1 of K₂Se₃(100), with [1-1-2] along [001], in 78.5 Å² and 114 atoms; the film is strained by +1.7% and −1.7% in the plane and +0.0% along its normal", "values": {"valence_offset_eV": 1.0, "conduction_offset_eV": 1.55, "work_of_separation_J_per_m2": 0.55, "shortest_distance_across_A": 2.48, "interface_dipole_eV": 0.69, "alignment": "staggered (type II), with the lower conduction edge in K₂Se₃ and the higher valence edge in ZnTe"}, "standard_errors": {}, "definitions": {"valence_offset_eV": "The film's valence edge less the substrate's.", "conduction_offset_eV": "The film's conduction edge less the substrate's.", "work_of_separation_J_per_m2": "The energy to part the interface into two relaxed slabs, with the film still strained.", "shortest_distance_across_A": "The shortest distance between an atom of the substrate and one of the film.", "interface_dipole_eV": "How far joining raises the film's levels against the substrate's, from where a common vacuum level puts them."}, "search": ["the learned potential PET-MAD, with D3's dispersion, relaxed 32 placings, and has a work of separation of 0.60 J/m² for this one", "K₂Se₃ ends, before relaxing and in one cell of its face, in Se₂, K₄Se₂ at 1.9 Å (the cut goes through a plane of Se₄, and leaves it partly filled, with Se₂)", "ZnTe ends, before relaxing and in one cell of its face, in ZnTe, ZnTe at 2.2 Å"], "other_endings": [], "bonding": "shortest distance across 2.48 Å (Zn–Se, the film's atom first); contacts within 1.17 times their covalent radii and 0.7 Å of both atoms' shortest: Zn–Se 2.5 per nm² at 2.48–2.49 Å, Te–K 3.8 per nm² at 3.43–3.59 Å", "structure": {"cell_A": [[7.578, 0.0, 0.0], [0.0, 10.361, 0.0], [0.0, 0.0, 56.0]], "symbols": "Se Se K K K K Se Se Se Se Se Se K K K K Se Se Se Se Se Se K K K K Se Se Se Se Se Se K K K K Se Se Se Se Se Se K K K K Se Se Se Se Se Se K K K K Se Se Se Se Zn Te Zn Te Zn Te Zn Te Zn Te Zn Te Zn Te Zn Te Zn Te Zn Te Zn Te Zn Te Zn Te Zn Te Zn Te Zn Te Zn Te Zn Te Zn Te Zn Te Zn Te Zn Te Zn Te Zn Te Zn Te Zn Te Zn Te", "substrate_atoms": 60, "positions_from_the_learned_potential_A": [[6.71, 8.29, 7.17], [2.92, 2.08, 7.16], [3.89, 4.42, 9.17], [0.11, 5.94, 9.17], [5.7, 0.88, 8.74], [1.9, 9.48, 8.75], [1.43, 2.34, 8.96], [5.22, 8.02, 8.97], [2.67, 1.67, 10.89], [6.48, 8.69, 10.89], [6.47, 3.44, 10.92], [2.68, 6.92, 10.92], [3.81, 9.5, 12.8], [0.02, 0.86, 12.8], [5.47, 6.21, 12.8], [1.68, 4.15, 12.8], [1.25, 7.36, 12.8], [5.04, 3.0, 12.8], [2.66, 6.83, 14.67], [6.44, 3.53, 14.67], [6.44, 8.71, 14.75], [2.66, 1.65, 14.75], [3.81, 4.32, 16.61], [0.02, 6.04, 16.61], [5.47, 1.03, 16.61], [1.68, 9.33, 16.61], [1.25, 2.18, 16.61], [5.04, 8.18, 16.61], [2.66, 1.65, 18.48], [6.44, 8.71, 18.48], [6.44, 3.53, 18.56], [2.66, 6.83, 18.56], [3.81, 9.5, 20.43], [0.02, 0.86, 20.43], [5.47, 6.21, 20.43], [1.68, 4.15, 20.43], [1.25, 7.36, 20.43], [5.04, 3.0, 20.43], [2.66, 6.83, 22.29], [6.44, 3.53, 22.29], [6.44, 8.71, 22.37], [2.66, 1.65, 22.37], [3.81, 4.32, 24.24], [0.02, 6.04, 24.24], [5.47, 1.03, 24.24], [1.68, 9.33, 24.24], [1.25, 2.18, 24.24], [5.04, 8.18, 24.24], [2.68, 1.68, 26.13], [6.42, 8.69, 26.14], [6.46, 3.5, 26.13], [2.66, 6.88, 26.18], [3.82, 9.6, 28.11], [0.13, 0.66, 27.98], [5.59, 6.11, 28.09], [2.01, 4.25, 28.16], [1.22, 7.47, 27.97], [5.28, 2.9, 28.1], [2.72, 7.05, 29.79], [7.0, 3.22, 29.73], [0.78, 8.08, 48.1], [6.11, 7.08, 48.84], [4.98, 7.81, 46.58], [2.46, 6.98, 46.47], [6.22, 4.37, 44.33], [6.23, 6.99, 44.37], [4.96, 7.81, 42.21], [2.45, 6.98, 42.21], [1.17, 7.81, 40.06], [6.24, 6.98, 40.06], [4.96, 7.81, 37.91], [2.45, 6.98, 37.91], [1.17, 7.85, 35.77], [6.25, 6.99, 35.76], [5.03, 7.78, 33.54], [2.51, 6.99, 33.7], [1.2, 7.79, 31.59], [6.25, 7.08, 31.34], [3.31, 1.17, 48.1], [1.06, 0.17, 48.84], [7.51, 0.9, 46.58], [4.98, 0.07, 46.47], [1.16, 7.82, 44.33], [1.17, 0.08, 44.37], [7.49, 0.91, 42.21], [4.97, 0.07, 42.21], [3.7, 0.91, 40.06], [1.18, 0.07, 40.06], [7.49, 0.91, 37.91], [4.97, 0.07, 37.91], [3.69, 0.91, 35.77], [1.17, 0.1, 35.73], [7.52, 0.95, 33.51], [5.02, 0.06, 33.64], [3.34, 1.17, 32.04], [1.14, 0.06, 31.33], [5.84, 4.63, 48.1], [3.58, 3.62, 48.84], [2.45, 4.35, 46.58], [7.51, 3.52, 46.47], [3.69, 0.91, 44.33], [3.7, 3.54, 44.37], [2.43, 4.36, 42.21], [7.5, 3.53, 42.21], [6.22, 4.36, 40.06], [3.71, 3.53, 40.06], [2.43, 4.36, 37.91], [7.5, 3.53, 37.91], [6.19, 4.36, 35.77], [3.68, 3.52, 35.76], [2.36, 4.38, 33.62], [7.42, 3.56, 33.61], [5.97, 4.48, 31.57], [3.48, 3.62, 31.38]], "relaxed_positions_A": [[6.71, 8.29, 7.17], [2.92, 2.08, 7.16], [3.89, 4.42, 9.17], [0.11, 5.94, 9.17], [5.7, 0.88, 8.74], [1.9, 9.48, 8.75], [1.43, 2.34, 8.96], [5.22, 8.02, 8.97], [2.67, 1.67, 10.89], [6.48, 8.69, 10.89], [6.47, 3.44, 10.92], [2.68, 6.92, 10.92], [3.81, 9.5, 12.8], [0.02, 0.86, 12.8], [5.47, 6.21, 12.8], [1.68, 4.15, 12.8], [1.25, 7.36, 12.8], [5.04, 3.0, 12.8], [2.66, 6.83, 14.67], [6.44, 3.53, 14.67], [6.44, 8.71, 14.75], [2.66, 1.65, 14.75], [3.81, 4.32, 16.61], [0.02, 6.04, 16.61], [5.47, 1.03, 16.61], [1.68, 9.33, 16.61], [1.25, 2.18, 16.61], [5.04, 8.18, 16.61], [2.66, 1.65, 18.48], [6.44, 8.71, 18.48], [6.44, 3.53, 18.56], [2.66, 6.83, 18.56], [3.81, 9.5, 20.43], [0.02, 0.86, 20.43], [5.47, 6.21, 20.43], [1.68, 4.15, 20.43], [1.25, 7.36, 20.43], [5.04, 3.0, 20.43], [2.66, 6.83, 22.29], [6.44, 3.53, 22.29], [6.44, 8.71, 22.37], [2.66, 1.65, 22.37], [3.81, 4.32, 24.24], [0.02, 6.04, 24.24], [5.47, 1.03, 24.24], [1.68, 9.33, 24.24], [1.25, 2.18, 24.24], [5.04, 8.18, 24.24], [2.7, 1.68, 26.1], [6.45, 8.68, 26.11], [6.48, 3.52, 26.11], [2.69, 6.88, 26.15], [3.85, 9.62, 28.16], [0.15, 0.67, 27.98], [5.6, 6.11, 28.1], [2.0, 4.26, 28.16], [1.24, 7.47, 27.95], [5.28, 2.9, 28.07], [2.72, 7.06, 29.77], [6.98, 3.2, 29.72], [0.79, 8.09, 48.09], [6.12, 7.08, 48.83], [4.98, 7.81, 46.57], [2.46, 6.99, 46.47], [6.22, 4.38, 44.32], [6.23, 7.0, 44.36], [4.96, 7.82, 42.2], [2.45, 6.99, 42.2], [1.18, 7.82, 40.05], [6.24, 6.99, 40.05], [4.96, 7.82, 37.9], [2.45, 6.99, 37.9], [1.17, 7.85, 35.77], [6.25, 6.99, 35.75], [5.03, 7.77, 33.54], [2.51, 6.98, 33.68], [1.2, 7.8, 31.59], [6.25, 7.08, 31.32], [3.31, 1.18, 48.09], [1.06, 0.18, 48.83], [7.51, 0.91, 46.57], [4.99, 0.08, 46.47], [1.17, 7.83, 44.32], [1.18, 0.09, 44.36], [7.49, 0.91, 42.2], [4.98, 0.08, 42.2], [3.7, 0.91, 40.05], [1.19, 0.08, 40.05], [7.49, 0.91, 37.9], [4.98, 0.08, 37.9], [3.7, 0.91, 35.77], [1.18, 0.1, 35.71], [7.53, 0.95, 33.5], [5.03, 0.05, 33.63], [3.36, 1.16, 32.05], [1.16, 0.06, 31.32], [5.84, 4.64, 48.09], [3.59, 3.63, 48.83], [2.46, 4.36, 46.57], [7.51, 3.53, 46.47], [3.69, 0.92, 44.32], [3.7, 3.55, 44.36], [2.44, 4.37, 42.2], [7.5, 3.53, 42.2], [6.23, 4.37, 40.05], [3.71, 3.53, 40.05], [2.44, 4.37, 37.9], [7.5, 3.53, 37.9], [6.2, 4.37, 35.77], [3.69, 3.52, 35.74], [2.37, 4.38, 33.61], [7.43, 3.56, 33.6], [5.97, 4.47, 31.59], [3.48, 3.61, 31.36]], "largest_force_eV_per_A": 0.03}, "notes_on_the_results": {"warnings": ["K₂Se₃'s bare levels, and so the dipole, are those of its partly filled plane, and may be far from a real surface's. So may the line-up, where the crystals hardly bond."]}, "run_times": ["structure search with the learned potential PET-MAD and D3 (114 atoms): 193 s on 16 vCPUs (AMD EPYC).", "r²SCAN+rVV10 potentials and edges of a bulk crystal in our DFT code, 2 runs (2 to 10 atoms): 4 to 14 s each on 16 vCPUs (AMD EPYC).", "HSE06 band edges of a bulk crystal in our DFT code, 2 runs (2 to 10 atoms): 18 to 26 s each on 16 vCPUs (AMD EPYC, Intel Xeon).", "r²SCAN+rVV10 relaxation of a slab in our DFT code, 3 runs (54 to 114 atoms): 45 to 267 s each on 16 vCPUs (AMD EPYC, Intel Xeon).", "r²SCAN+rVV10 single point of a slab in our DFT code, 3 runs (54 to 114 atoms): 44 to 252 s each on 16 vCPUs (AMD EPYC)."]}